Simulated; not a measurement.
{"material": "Fm-3m ThO₂(111) on Fm-3m Rb₂Te(111)", "family": "junctions of semiconductors and insulators", "design": {"substrate": "Rb2Te", "film": "ThO2", "fit": 1}, "method": "One abrupt interface between two stoichiometric slabs in vacuum, at 0 K, with the film strained to the substrate. Indices are on the axes of each space group's standard setting. Each crystal was relaxed beforehand in r²SCAN+rVV10 in VASP. The learned potential PET-MAD ranked its faces and endings, and with D3 chose the arrangement, and but for magnetic metals and some other magnets set the film's thinning and inner displacements and each slab's far face, which DFT holds as they are. r²SCAN+rVV10 in our DFT code (PAW, 480 eV, dipole correction) relaxed up to 6 Å on each side of the interface, and the same atoms of each slab alone, for up to three pairs of endings. The values are those of the pair with the highest work of separation less the cost of its two cuts, which is the potential's less what the bare slabs gain in DFT. Band edges are those of the unstrained bulk crystals in HSE06, plus any spin–orbit shift from r²SCAN in VASP, lined up by the atoms' potentials in each slab's middle, and followed to the interface along any field there.", "check_against_measurements": {"summary": "The valence offsets were compared with published measurements on 103 pairs, whatever face was measured, and the conduction offsets on 40, many of them derived from measured gaps. They were 0.91 and 0.93 eV off (root mean square). Half of the valence offsets were within 0.38 eV, but 19 missed by over 1 eV, and the worst by 3.9 eV. Sorted afterwards, those with a face that is said to be made neutral by a partly filled plane, or with a warning of a field, did no better than predicting no change, and those with a gap of over 6 eV were about 1.2 eV off. The work and the dipole are unchecked. About a fifth of the library was added after this comparison: most of its magnets, ordered alloys and semimetals, every crystal of over 24 atoms, and those with Pr, Nd or a noble gas.", "properties": {"valence offset": {"bar": "missed, with a mean error in a change of 0.92 eV, against a bar of 0.35 and 1.76 for predicting no change", "least_change_taken_as_resolved": "0.95 eV"}, "conduction offset": {"bar": "missed, with a mean error in a change of 0.70 eV, against a bar of 0.35 and 1.42 for predicting no change", "least_change_taken_as_resolved": "0.95 eV"}}}, "known_limit": "Our DFT code often warns that a k-mesh, which is shifted off Γ, lacks the crystal's symmetry. For 107 bulk crystals with that warning, the HSE06 gaps were within 0.1 eV of VASP's. Its effect on the slabs is untested.", "warnings": ["Nothing tests how far the two crystals would react in time, or whether this interface could be grown. Other faces, endings or oxygen contents can give very different values."], "substrate": {"formula": "Rb2Te", "space_group": "Fm-3m", "lattice_lengths_A": [8.488, 8.488, 8.488], "face": "(111)", "cells_in_the_ending": 1, "outer_planes_before_relaxing": "Rb, Te at 1.2 Å, Rb at 2.5 Å", "on_the_relaxed_bare_face": "each element's outermost atom lies at a depth of 0.0 Å for Rb and 1.2 Å for Te", "hse06_gap_eV": 2.52, "r2scan_rvv10_gap_without_spin_orbit_coupling_eV": 2.21, "spin_orbit_coupling_included": true, "bare_ionisation_energy_eV": 3.53, "bare_electron_affinity_eV": 1.01}, "film": {"formula": "ThO2", "space_group": "Fm-3m", "lattice_lengths_A": [5.59, 5.59, 5.59], "face": "(111)", "cells_in_the_ending": 1, "outer_planes_before_relaxing": "O, Th at 0.8 Å, O at 1.6 Å", "on_the_relaxed_bare_face": "each element's outermost atom lies at a depth of 0.0 Å for O and 0.8 Å for Th", "note": "The lattice lengths are the unstrained crystal's, and the bare levels the strained film's.", "hse06_gap_eV": 6.03, "r2scan_rvv10_gap_without_spin_orbit_coupling_eV": 4.88, "spin_orbit_coupling_included": true, "bare_ionisation_energy_eV": 6.98, "bare_electron_affinity_eV": 0.95}, "fit": "7 cells of ThO₂(111) on 3 of Rb₂Te(111), with [12-3] along [1-21], in 93.6 Å² and 162 atoms; the film is strained by −0.6% and −0.6% in the plane and +0.7% along its normal", "values": {"valence_offset_eV": -2.45, "conduction_offset_eV": 1.06, "work_of_separation_J_per_m2": 0.24, "shortest_distance_across_A": 2.86, "interface_dipole_eV": 1.01, "alignment": "straddling (type I), with the lower conduction edge in Rb₂Te and the higher valence edge in Rb₂Te"}, "standard_errors": {}, "definitions": {"valence_offset_eV": "The film's valence edge less the substrate's.", "conduction_offset_eV": "The film's conduction edge less the substrate's.", "work_of_separation_J_per_m2": "The energy to part the interface into two relaxed slabs, with the film still strained.", "shortest_distance_across_A": "The shortest distance between an atom of the substrate and one of the film.", "interface_dipole_eV": "How far joining raises the film's levels against the substrate's, from where a common vacuum level puts them."}, "search": ["the learned potential PET-MAD, with D3's dispersion, relaxed 32 placings, and has a work of separation of 0.24 J/m² for this one", "Rb₂Te ends, before relaxing and in one cell of its face, in Rb, Te at 1.2 Å, Rb at 2.5 Å", "ThO₂ ends, before relaxing and in one cell of its face, in O, Th at 0.8 Å, O at 1.6 Å"], "other_endings": [], "bonding": "shortest distance across 2.86 Å (O–Rb, the film's atom first); contacts within 1.17 times their covalent radii and 0.7 Å of both atoms' shortest: O–Rb 3.2 per nm² at 2.86–3.01 Å, Th–Rb 1.1 per nm² at 3.63 Å", "structure": {"cell_A": [[0.0, 10.396, 0.0], [-9.003, -5.198, 0.0], [0.0, 0.0, 50.4]], "symbols": "Rb Te Rb Rb Te Rb Rb Te Rb Rb Te Rb Rb Te Rb Rb Te Rb Rb Te Rb Rb Te Rb Rb Te Rb Rb Te Rb Rb Te Rb Rb Te Rb O Th O O Th O O Th O O Th O O Th O O Th O O Th O O Th O O Th O O Th O O Th O O Th O O Th O O Th O O Th O O Th O O Th O O Th O O Th O O Th O O Th O O Th O O Th O O Th O O Th O O Th O O Th O O Th O O Th O O Th O O Th O O Th O O Th O O Th O O Th O O Th O O Th O O Th O O Th O O Th O O Th O O Th O", "substrate_atoms": 36, "positions_from_the_learned_potential_A": [[-6.0, 3.47, 6.74], [-6.0, 0.0, 7.92], [-3.0, 1.74, 9.19], [-6.0, -0.0, 11.62], [-3.0, 1.73, 12.85], [-6.0, 3.47, 14.07], [-3.0, 1.73, 16.52], [-6.0, 3.47, 17.75], [-6.0, -0.0, 18.97], [-6.01, 3.43, 21.42], [-6.03, 0.01, 22.69], [-2.95, 1.78, 23.28], [-0.0, 3.47, 6.74], [-0.0, 0.0, 7.92], [-6.0, -3.46, 9.19], [-9.0, 5.2, 11.62], [-6.0, 6.93, 12.85], [-9.0, -1.73, 14.07], [-6.0, 6.93, 16.52], [0.0, 3.47, 17.75], [-9.0, 5.2, 18.97], [-8.98, -1.69, 21.41], [-0.01, 0.02, 22.65], [-6.02, 6.88, 23.27], [-3.0, -1.73, 6.74], [-3.0, 5.2, 7.92], [-9.0, 1.74, 9.19], [-3.0, 5.2, 11.62], [0.0, 6.93, 12.85], [-3.0, 8.66, 14.07], [0.0, 6.93, 16.52], [-3.0, 8.66, 17.75], [-3.0, 5.2, 18.97], [-3.04, -1.72, 21.42], [-3.0, 5.19, 22.56], [-0.08, 6.97, 23.37], [-2.67, 7.75, 43.66], [-3.09, 5.52, 42.91], [-0.95, 6.27, 42.06], [-3.09, 5.52, 40.55], [-0.95, 6.27, 39.72], [-2.66, 7.75, 38.9], [-0.95, 6.27, 37.28], [-2.66, 7.75, 36.46], [-3.09, 5.52, 35.65], [-2.66, 7.75, 34.03], [-3.09, 5.52, 33.21], [-0.95, 6.27, 32.4], [-3.09, 5.52, 30.76], [-0.94, 6.26, 29.96], [-2.67, 7.77, 29.13], [-0.92, 6.28, 27.65], [-2.66, 7.75, 26.8], [-3.09, 5.54, 26.19], [-5.24, 4.78, 43.66], [-5.67, 2.55, 42.91], [-3.52, 3.3, 42.06], [-5.66, 2.55, 40.55], [-3.52, 3.3, 39.72], [-5.24, 4.78, 38.9], [-3.52, 3.3, 37.28], [-5.24, 4.78, 36.46], [-5.66, 2.55, 35.65], [-5.24, 4.78, 34.03], [-5.66, 2.55, 33.21], [-3.52, 3.3, 32.4], [-5.66, 2.55, 30.78], [-3.52, 3.29, 29.96], [-5.24, 4.76, 29.12], [-3.5, 3.25, 27.63], [-5.22, 4.78, 26.78], [-5.64, 2.56, 26.08], [-1.38, 4.04, 43.66], [-1.81, 1.81, 42.91], [-8.67, -2.64, 42.06], [-1.81, 1.81, 40.55], [-8.67, -2.64, 39.72], [-1.38, 4.04, 38.9], [-8.67, -2.64, 37.28], [-1.38, 4.04, 36.46], [-1.81, 1.81, 35.65], [-1.38, 4.04, 34.03], [-1.81, 1.81, 33.21], [-8.67, -2.64, 32.4], [-1.8, 1.81, 30.77], [-8.67, -2.67, 29.92], [-1.36, 4.03, 29.11], [-8.67, -2.69, 27.53], [-1.38, 4.04, 26.76], [-1.86, 1.82, 25.93], [-7.81, 1.81, 43.66], [-8.24, -0.42, 42.91], [-6.09, 0.33, 42.06], [-8.24, -0.42, 40.55], [-6.09, 0.33, 39.72], [-7.81, 1.81, 38.9], [-6.09, 0.33, 37.28], [-7.81, 1.81, 36.46], [-8.24, -0.42, 35.65], [-7.81, 1.81, 34.03], [-8.24, -0.42, 33.21], [-6.09, 0.33, 32.4], [-8.24, -0.41, 30.78], [-6.09, 0.32, 29.98], [-7.78, 1.83, 29.15], [-6.1, 0.32, 27.63], [-7.78, 1.81, 26.82], [-8.28, -0.37, 26.05], [-3.95, 1.07, 43.66], [-4.38, -1.16, 42.91], [-2.24, -0.41, 42.06], [-4.38, -1.16, 40.55], [-2.24, -0.42, 39.72], [-3.95, 1.07, 38.9], [-2.24, -0.42, 37.28], [-3.95, 1.07, 36.46], [-4.38, -1.16, 35.65], [-3.95, 1.07, 34.03], [-4.38, -1.16, 33.21], [-2.23, -0.42, 32.4], [-4.38, -1.17, 30.77], [-2.2, -0.41, 29.94], [-3.95, 1.04, 29.13], [-2.17, -0.4, 27.56], [-3.96, 1.04, 26.8], [-4.36, -1.18, 26.1], [-0.1, 0.33, 43.66], [-0.52, 8.49, 42.91], [-7.38, 4.04, 42.06], [-0.52, 8.49, 40.55], [-7.38, 4.04, 39.72], [-0.09, 0.33, 38.9], [-7.38, 4.04, 37.28], [-0.09, 0.33, 36.46], [-0.52, 8.49, 35.65], [-0.09, 0.33, 34.03], [-0.52, 8.49, 33.21], [-7.38, 4.04, 32.4], [-0.52, 8.5, 30.77], [-7.39, 4.06, 29.94], [-0.08, 0.33, 29.1], [-7.41, 4.08, 27.56], [-0.08, 0.31, 26.58], [-0.51, 8.42, 25.98], [-6.53, -1.9, 43.66], [-6.95, 6.27, 42.91], [-4.81, 7.01, 42.06], [-6.95, 6.27, 40.55], [-4.81, 7.01, 39.72], [-6.52, -1.9, 38.9], [-4.81, 7.01, 37.28], [-6.52, -1.9, 36.46], [-6.95, 6.27, 35.65], [-6.52, -1.9, 34.03], [-6.95, 6.27, 33.21], [-4.81, 7.01, 32.4], [-6.95, 6.27, 30.77], [-4.81, 7.02, 29.95], [-6.56, -1.89, 29.12], [-4.85, 7.02, 27.63], [-6.53, -1.88, 26.75], [-6.89, 6.3, 25.93]], "relaxed_positions_A": [[-6.0, 3.47, 6.74], [-6.0, 0.0, 7.92], [-3.0, 1.74, 9.19], [-6.0, 0.0, 11.62], [-3.0, 1.73, 12.85], [-6.0, 3.47, 14.07], [-3.0, 1.73, 16.52], [-6.0, 3.47, 17.75], [-6.0, 0.0, 18.97], [-6.03, 3.44, 21.41], [-6.02, -0.0, 22.58], [-2.97, 1.77, 23.34], [-0.0, 3.47, 6.74], [-0.0, 0.0, 7.92], [-6.0, -3.46, 9.19], [-9.0, 5.2, 11.62], [-6.0, 6.93, 12.85], [-9.0, -1.73, 14.07], [-6.0, 6.93, 16.52], [0.0, 3.47, 17.75], [-9.0, 5.2, 18.97], [-8.98, -1.72, 21.39], [-0.01, 0.0, 22.68], [-6.0, 6.9, 23.35], [-3.0, -1.73, 6.74], [-3.0, 5.2, 7.92], [-9.0, 1.74, 9.19], [-3.0, 5.2, 11.62], [0.0, 6.93, 12.85], [-3.0, 8.66, 14.07], [0.0, 6.93, 16.52], [-3.0, 8.66, 17.75], [-3.0, 5.2, 18.97], [-3.01, -1.71, 21.39], [-3.0, 5.19, 22.53], [-0.06, 6.9, 23.48], [-2.66, 7.75, 43.74], [-3.09, 5.53, 42.99], [-0.95, 6.27, 42.14], [-3.09, 5.53, 40.63], [-0.95, 6.27, 39.8], [-2.66, 7.75, 38.97], [-0.95, 6.27, 37.36], [-2.66, 7.75, 36.54], [-3.09, 5.53, 35.72], [-2.66, 7.75, 34.11], [-3.09, 5.53, 33.29], [-0.94, 6.27, 32.47], [-3.09, 5.52, 30.86], [-0.94, 6.26, 30.05], [-2.66, 7.76, 29.22], [-0.93, 6.27, 27.7], [-2.66, 7.75, 26.86], [-3.09, 5.54, 26.19], [-5.24, 4.78, 43.74], [-5.66, 2.56, 42.99], [-3.52, 3.3, 42.14], [-5.66, 2.56, 40.63], [-3.52, 3.3, 39.8], [-5.23, 4.78, 38.97], [-3.52, 3.3, 37.36], [-5.23, 4.78, 36.54], [-5.66, 2.56, 35.72], [-5.23, 4.78, 34.11], [-5.66, 2.56, 33.29], [-3.52, 3.3, 32.47], [-5.66, 2.55, 30.86], [-3.52, 3.3, 30.05], [-5.24, 4.78, 29.21], [-3.51, 3.27, 27.68], [-5.22, 4.78, 26.85], [-5.64, 2.56, 26.09], [-1.38, 4.04, 43.74], [-1.8, 1.81, 42.99], [-8.66, -2.64, 42.14], [-1.8, 1.81, 40.63], [-8.66, -2.64, 39.8], [-1.37, 4.04, 38.97], [-8.66, -2.64, 37.36], [-1.37, 4.04, 36.54], [-1.8, 1.81, 35.72], [-1.37, 4.04, 34.11], [-1.8, 1.81, 33.29], [-8.66, -2.64, 32.47], [-1.8, 1.81, 30.86], [-8.67, -2.66, 30.02], [-1.36, 4.03, 29.21], [-8.67, -2.67, 27.6], [-1.38, 4.05, 26.83], [-1.85, 1.82, 25.99], [-7.81, 1.81, 43.74], [-8.23, -0.42, 42.99], [-6.09, 0.33, 42.14], [-8.23, -0.42, 40.63], [-6.09, 0.33, 39.8], [-7.8, 1.81, 38.97], [-6.09, 0.33, 37.36], [-7.8, 1.81, 36.54], [-8.23, -0.42, 35.72], [-7.8, 1.81, 34.11], [-8.23, -0.42, 33.29], [-6.09, 0.33, 32.47], [-8.23, -0.41, 30.86], [-6.09, 0.32, 30.06], [-7.79, 1.83, 29.23], [-6.09, 0.32, 27.67], [-7.79, 1.82, 26.88], [-8.28, -0.38, 26.07], [-3.95, 1.07, 43.74], [-4.38, -1.16, 42.99], [-2.23, -0.41, 42.14], [-4.37, -1.16, 40.63], [-2.23, -0.42, 39.8], [-3.95, 1.07, 38.97], [-2.23, -0.42, 37.36], [-3.95, 1.07, 36.54], [-4.37, -1.16, 35.72], [-3.95, 1.07, 34.11], [-4.37, -1.16, 33.29], [-2.23, -0.42, 32.47], [-4.38, -1.16, 30.86], [-2.21, -0.41, 30.03], [-3.94, 1.05, 29.22], [-2.19, -0.4, 27.63], [-3.96, 1.05, 26.86], [-4.36, -1.18, 26.11], [-0.09, 0.33, 43.74], [-0.52, 8.5, 42.99], [-7.38, 4.04, 42.14], [-0.52, 8.5, 40.63], [-7.38, 4.04, 39.8], [-0.09, 0.33, 38.97], [-7.38, 4.04, 37.36], [-0.09, 0.33, 36.54], [-0.52, 8.5, 35.72], [-0.09, 0.33, 34.11], [-0.52, 8.5, 33.29], [-7.38, 4.04, 32.47], [-0.51, 8.5, 30.86], [-7.38, 4.06, 30.03], [-0.08, 0.33, 29.19], [-7.39, 4.07, 27.63], [-0.08, 0.32, 26.69], [-0.51, 8.42, 26.04], [-6.52, -1.9, 43.74], [-6.95, 6.27, 42.99], [-4.8, 7.01, 42.14], [-6.95, 6.27, 40.63], [-4.8, 7.01, 39.8], [-6.52, -1.9, 38.97], [-4.8, 7.01, 37.36], [-6.52, -1.9, 36.54], [-6.95, 6.27, 35.72], [-6.52, -1.9, 34.11], [-6.95, 6.27, 33.29], [-4.8, 7.01, 32.47], [-6.95, 6.27, 30.86], [-4.81, 7.02, 30.04], [-6.54, -1.89, 29.21], [-4.83, 7.02, 27.69], [-6.52, -1.88, 26.83], [-6.89, 6.3, 26.0]], "largest_force_eV_per_A": 0.079}, "run_times": ["structure search with the learned potential PET-MAD and D3 (162 atoms): 195 s on 16 vCPUs (Intel Xeon).", "r²SCAN+rVV10 potentials and edges of a bulk crystal in our DFT code, 2 runs (3 atoms): 4 s each on 16 vCPUs (AMD EPYC).", "HSE06 band edges of a bulk crystal in our DFT code, 2 runs (3 atoms): 5 to 6 s each on 16 vCPUs (AMD EPYC).", "r²SCAN+rVV10 relaxation of a slab in our DFT code, 3 runs (36 to 162 atoms): 23 to 694 s each on 16 vCPUs (AMD EPYC, Intel Xeon).", "r²SCAN+rVV10 single point of a slab in our DFT code (162 atoms): 626 s on 60 vCPUs (Intel Xeon).", "r²SCAN+rVV10 single point of a slab in our DFT code, 2 runs (36 to 126 atoms): 64 to 306 s each on 16 vCPUs (Intel Xeon)."]}